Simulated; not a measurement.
{"series": "Adsorption of SiH3(NSi2H6) on the hydroxylated (100) faces of Si and Ge", "what_changes": "the share of Ge", "about": "These values are gathered from the members' own records, and the series may have further members that aren't given here. A pair of members is compared in the methods that have both. The methods disagree on it if two put it in opposite orders, each by more than any stated margin, and it's otherwise too close to tell if one is within that margin. Signs are counted likewise. A percentage is null where the mean size is within the margin. Agreement between methods doesn't show that they're right.", "quantities": [{"quantity": "adsorption energy, in eV", "methods_and_checks": ["Plane-wave PAW DFT, with one adsorbate in a periodic slab's cell. A learned potential proposed the poses, r²SCAN+rVV10 relaxed the best, and the other functionals took its lowest structure, which they relaxed again on metals and left as it was elsewhere, so another form may be lower in them. Each value is for the lowest structure found in which the adsorbate stays whole, counted from the clean slab and the free adsorbate, and is negative for binding. A member that reacted in every start, or in effect in its lowest structure, is missing. Reactions weren't searched for and no barrier was calculated, so a member with no remark on a lower product may be only metastable too. Members can also differ in their cell, as each one's coverage shows, and unlike surfaces in their slab's thickness and in how fully they're ended."], "members": [{"member": "Si(100)-(2×1), with one OH and one H on each dimer, and every OH on the same side of the row", "note": "0.8 per nm²; hydrogen-bonded; counted from a metastable form of the clean slab; its class is unchecked against measurements", "r²SCAN+rVV10": -0.59, "rev-vdW-DF2": -0.56, "RPBE-D3": -0.5, "HSE06-D3": -0.72, "ωB97M-V": -0.69}, {"member": "Si₀.₅Ge₀.₅(100), with OH on each dimer's Si and H on its Ge, on alternate sides of the row", "note": "0.8 per nm²; no bond to the surface; its class is unchecked against measurements", "r²SCAN+rVV10": -0.62, "rev-vdW-DF2": -0.57, "RPBE-D3": -0.55, "HSE06-D3": -0.79, "ωB97M-V": -0.74}, {"member": "Ge(100)-(2×1), with one OH and one H on each dimer, and every OH on the same side of the row", "note": "0.8 per nm²; hydrogen-bonded; the search also met a lower product of a reaction, at -1.61 eV in r²SCAN+rVV10; its class is unchecked against measurements", "r²SCAN+rVV10": -0.62, "rev-vdW-DF2": -0.57, "RPBE-D3": -0.51, "HSE06-D3": -0.75, "ωB97M-V": -0.73}], "agreement": {"margin": 0.05, "all methods": {"on_each_member's_sign": {"agree": 3, "disagree": 0}, "on_each_pair's_order": {"agree": 0, "disagree": 0, "too_close_to_tell": 3}}, "rev-vdW-DF2 against r²SCAN+rVV10": {"on_each_member's_sign": {"agree": 3, "disagree": 0}, "on_each_pair's_order": {"agree": 0, "disagree": 0, "too_close_to_tell": 3}, "mean_difference": 0.0433, "mean_absolute_difference_as_percent_of_the_mean_size": 7.1, "mean_absolute_difference_in_changes_between_members_as_percent_of_their_mean_size": null}, "RPBE-D3 against r²SCAN+rVV10": {"on_each_member's_sign": {"agree": 3, "disagree": 0}, "on_each_pair's_order": {"agree": 0, "disagree": 0, "too_close_to_tell": 3}, "mean_difference": 0.09, "mean_absolute_difference_as_percent_of_the_mean_size": 14.8, "mean_absolute_difference_in_changes_between_members_as_percent_of_their_mean_size": null}, "HSE06-D3 against r²SCAN+rVV10": {"on_each_member's_sign": {"agree": 3, "disagree": 0}, "on_each_pair's_order": {"agree": 0, "disagree": 0, "too_close_to_tell": 3}, "mean_difference": -0.143, "mean_absolute_difference_as_percent_of_the_mean_size": 23.5, "mean_absolute_difference_in_changes_between_members_as_percent_of_their_mean_size": null}, "ωB97M-V against r²SCAN+rVV10": {"on_each_member's_sign": {"agree": 3, "disagree": 0}, "on_each_pair's_order": {"agree": 0, "disagree": 0, "too_close_to_tell": 3}, "mean_difference": -0.11, "mean_absolute_difference_as_percent_of_the_mean_size": 18.0, "mean_absolute_difference_in_changes_between_members_as_percent_of_their_mean_size": null}}}]}